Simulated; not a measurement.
{"formula": "Ti7Se12", "space_group": "P-1", "property": "band gap", "method": {"name": "HSE06, without phonons or spin–orbit coupling", "program": "dft", "known_error": "In our tests HSE06 gave no result for about one crystal in 500."}, "notes": ["The remaining notes are on the crystal's structure and ground state.", "Without a U, r²SCAN can turn an insulating sulfide or selenide with moments into a metal, as r²SCAN did GaV₄S₈ in our tests, though most such metals had no gap in HSE06 either.", "r²SCAN can give a metal moments that are too large, or that the real one lacks, and can choose the wrong order."], "values": {"band_gap_eV": null}, "structure": {"cell": {"a": 7.179, "b": 9.476, "c": 12.411, "alpha": 80.43, "beta": 89.83, "gamma": 79.07}, "sites": [["Ti", "1a", 0, 0, 0], ["Ti", "1d", 0.5, 0, 0], ["Ti", "2i", 0.0809, 0.6653, 0.5042], ["Ti", "2i", 0.1718, 0.3202, 0.9989], ["Ti", "2i", 0.2508, 0.9964, 0.507], ["Ti", "2i", 0.3194, 0.7236, 0.7358], ["Ti", "2i", 0.3339, 0.6701, 1.0006], ["Ti", "2i", 0.4181, 0.3353, 0.4947], ["Se", "2i", 0.0253, 0.8645, 0.6288], ["Se", "2i", 0.0623, 0.7511, 0.1232], ["Se", "2i", 0.1058, 0.5821, 0.8776], ["Se", "2i", 0.1317, 0.4758, 0.3753], ["Se", "2i", 0.1995, 0.1971, 0.6207], ["Se", "2i", 0.2296, 0.08, 0.1239], ["Se", "2i", 0.2712, 0.9183, 0.8722], ["Se", "2i", 0.2986, 0.8025, 0.3842], ["Se", "2i", 0.3692, 0.5172, 0.6296], ["Se", "2i", 0.396, 0.4156, 0.1262], ["Se", "2i", 0.4392, 0.2491, 0.8758], ["Se", "2i", 0.4584, 0.1357, 0.3717]], "relaxed_in": "r²SCAN", "starting_structure": "a guess, made by putting other elements into another crystal's structure, and relaxing or resizing it with learned potentials"}, "ground_state": {"method": "r²SCAN", "program": "dft", "energy_above_hull_meV_per_atom": 7, "band_gap_eV": 0.0, "magnetic_order": "antiferromagnetic"}, "notes_on_the_results": {"notes": ["HSE06 gave no result. By the plan of the DFT code, the quick way to the hybrid's levels needs more memory than this cell's run had here, and no run with more gave a result. Another build or program may need far less."]}, "run_times": {"this_property": ["The DFT code, check of an input that wasn't run, unfinished: 9 s on 32 vCPUs (Intel Xeon)."]}}